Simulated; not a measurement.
{"material": "I4/mcm Zr₂Si(001) on P4/nmm NdOBr(001)", "family": "metals on semiconductors and insulators", "design": {"substrate": "NdOBr", "film": "Zr2Si", "fit": 1}, "method": "One abrupt interface between two stoichiometric slabs in vacuum, at 0 K, with the film strained to the substrate. Indices are on the axes of each space group's standard setting. Each crystal was relaxed beforehand in r²SCAN+rVV10 in VASP. The learned potential PET-MAD ranked its faces and endings, and with D3 chose the arrangement, and but for magnetic metals and some other magnets set the film's thinning and inner displacements and each slab's far face, which DFT holds as they are. r²SCAN+rVV10 in our DFT code (PAW, 480 eV, dipole correction) relaxed up to 6 Å on each side of the interface, and the same atoms of each slab alone, for up to three pairs of endings. The values are those of the pair with the highest work of separation less the cost of its two cuts, which is the potential's less what the bare slabs gain in DFT. Band edges are those of the unstrained bulk crystals in HSE06, plus any spin–orbit shift from r²SCAN in VASP, lined up by the atoms' potentials in each slab's middle, and followed to the interface along any field there.", "check_against_measurements": {"summary": "The barriers were compared with published measurements on 249 pairs, whatever face was measured and with a pair's two barriers related by its measured gap, and were 0.45 eV off for electrons and 0.53 for holes (root mean square), with the largest misses on wide gaps. Their differences between two substrates under one metal beat predicting none, though for electrons only narrowly without the gaps of over 5 eV, but those between two metals on one substrate didn't: they were 0.44 eV off against 0.38, though 70% of those measured at 0.2 eV or more had the right sign. The works were compared with those of 62 pairs, mostly from liquid drops on ceramics or glass and then raised by 28% (the median by which the solid metals' calculated surface energies exceed their liquids' measured surface tensions), and were 0.76 J/m² too high on average, most of all on nitrides, SiC and diamond, and their differences were worse than predicting none (1.04 against 0.54 J/m²). The dipole is unchecked. Where two metals' barriers were calculated to differ by 0.65 eV or more, the measured difference was typically a third of that, so a ranking of metals is the calculation's, and may not hold in real contacts. The 25 electron barriers that were calculated at 0.6 eV or less, with 1.5 eV or more for holes, were 0.5 eV too low on average. About a fifth of the library was added after this comparison: most of its magnets, ordered alloys and semimetals, every crystal of over 24 atoms, and those with Pr, Nd or a noble gas. Eleven electron barriers with those metals, seven of them Cr's, were then 0.77 eV off, or 0.43 without Cr on BN, which was 2.2 eV too low. Three more were stopped unfinished.", "properties": {"electron barrier": {"bar": "missed, with an error in a change of substrate of 0.63 eV, against a bar of 0.40 and 1.31 for predicting no change", "least_change_taken_as_resolved": "0.65 eV"}, "hole barrier": {"bar": "missed, with an error in a change of substrate of 0.80 eV, against a bar of 0.40 and 1.71 for predicting no change", "least_change_taken_as_resolved": "0.8 eV"}}, "failed": {"a barrier's change between two metals on one substrate": "an error of 0.44 eV, against a bar of 0.40 and 0.38 for predicting no change", "work of separation": "an error in a change of 1.04 J/m², against a bar of 0.45 and 0.54 for predicting no change"}}, "known_limit": "Against measurements of liquid metals on crystals with a gap, this method's works of separation did worse than predicting no change. They are those of ideal, clean faces, and can be many times the measured ones, above all on diamond, SiC and nitrides.", "warnings": ["The 4f electrons of Nd are held in the core, as for a trivalent atom, by pslibrary's PAW files with an added f projector that was set by agreement with VASP.", "In real NdOBr, 4f levels can lie inside this gap, which may then be narrower by half an eV or more, and neither code has them.", "Nothing tests how far the two crystals would react in time, or whether this interface could be grown. Other faces, endings or oxygen contents can give very different values."], "substrate": {"formula": "NdOBr", "space_group": "P4/nmm", "lattice_lengths_A": [4.047, 4.047, 7.501], "face": "(001)", "cells_in_the_ending": 1, "outer_planes_before_relaxing": "Br, Nd at 1.5 Å, O₂ at 2.7 Å", "on_the_relaxed_bare_face": "each element's outermost atom lies at a depth of 0.0 Å for Br, 1.6 Å for Nd and 2.8 Å for O", "hse06_gap_eV": 5.5, "r2scan_rvv10_gap_without_spin_orbit_coupling_eV": 4.92, "spin_orbit_coupling_included": true, "bare_ionisation_energy_eV": 7.71, "bare_electron_affinity_eV": 2.22}, "film": {"formula": "Zr2Si", "space_group": "I4/mcm", "lattice_lengths_A": [6.619, 6.619, 5.284], "face": "(001)", "cells_in_the_ending": 1, "outer_planes_before_relaxing": "Zr₄, Si₂ at 1.3 Å, Zr₄ at 2.6 Å", "on_the_relaxed_bare_face": "each element's outermost atom lies at a depth of 0.0 Å for Zr and 1.3 Å for Si", "note": "The lattice lengths are the unstrained crystal's, and the bare levels the strained film's.", "bare_work_function_eV": 4.21}, "fit": "2 cells of Zr₂Si(001) on 5 of NdOBr(001), with [1-10] along [120], in 81.9 Å² and 150 atoms; the film is strained by −3.3% and −3.3% in the plane and +2.8% along its normal", "values": {"electron_barrier_eV": 1.07, "hole_barrier_eV": 4.43, "work_of_separation_J_per_m2": 0.84, "shortest_distance_across_A": 2.85, "interface_dipole_eV": 0.93}, "standard_errors": {}, "definitions": {"electron_barrier_eV": "The substrate's conduction edge less the Fermi level.", "hole_barrier_eV": "The Fermi level less the substrate's valence edge.", "work_of_separation_J_per_m2": "The energy to part the interface into two relaxed slabs, with the film still strained.", "shortest_distance_across_A": "The shortest distance between an atom of the substrate and one of the film.", "interface_dipole_eV": "How far joining raises the film's levels against the substrate's, from where a common vacuum level puts them."}, "search": ["the learned potential PET-MAD, with D3's dispersion, relaxed 48 placings of 3 pairs of endings, and has a work of separation of 1.01 J/m² for this one", "NdOBr ends, before relaxing and in one cell of its face, in Br, Nd at 1.5 Å, O₂ at 2.7 Å", "Zr₂Si ends, before relaxing and in one cell of its face, in Zr₄, Si₂ at 1.3 Å, Zr₄ at 2.6 Å", "the potential has no spin, and was given La in place of Nd"], "other_endings": ["in the same DFT with Zr₂Si ending in Si, Zr₄ at 1.3 Å, Si₂ at 2.6 Å (the cut goes through a plane of Si₂, and leaves it partly filled, with Si), which ranks 0.41 J/m² behind: electron barrier 1.06 eV, hole barrier 4.43 eV, dipole +1.12 eV and work of separation 0.37 J/m², with a bare work function of 4.39 eV for Zr₂Si and Zr–Br nearest across (its joined cell's furthest atom, of Br, moved 0.90 Å)", "in the same DFT with Zr₂Si ending in Si₂, Zr₄ at 1.3 Å, Si₂ at 2.6 Å, which ranks 0.61 J/m² behind: electron barrier 2.37 eV, hole barrier 3.12 eV, dipole +0.23 eV and work of separation 0.24 J/m², with a bare work function of 4.82 eV for Zr₂Si and Si–Br nearest across (its joined cell's furthest atom, of Si, moved 0.27 Å)"], "bonding": "shortest distance across 2.85 Å (Zr–Br, the film's atom first); contacts within 1.17 times their covalent radii and 0.7 Å of both atoms' shortest: Zr–Br 19.5 per nm² at 2.85–3.19 Å", "structure": {"cell_A": [[4.047, 8.094, 0.0], [-8.094, 4.047, 0.0], [0.0, 0.0, 48.0]], "symbols": "Br Nd O O Nd Br Br Nd O O Nd Br Br Nd O O Nd Br Br Nd O O Nd Br Br Nd O O Nd Br Br Nd O O Nd Br Br Nd O O Nd Br Br Nd O O Nd Br Br Nd O O Nd Br Br Nd O O Nd Br Br Nd O O Nd Br Br Nd O O Nd Br Br Nd O O Nd Br Br Nd O O Nd Br Br Nd O O Nd Br Si Si Zr Zr Zr Zr Si Si Zr Zr Zr Zr Si Si Zr Zr Zr Zr Si Si Zr Zr Zr Zr Si Si Zr Zr Zr Zr Si Si Zr Zr Zr Zr Si Si Zr Zr Zr Zr Si Si Zr Zr Zr Zr Si Si Zr Zr Zr Zr Si Si Zr Zr Zr Zr", "substrate_atoms": 90, "positions_from_the_learned_potential_A": [[-2.02, 4.05, 6.54], [-4.05, 6.07, 8.17], [-4.04, 4.05, 9.41], [-2.02, 6.07, 9.41], [-2.02, 4.05, 10.65], [-4.05, 6.07, 12.18], [-2.02, 4.05, 14.3], [-4.05, 6.07, 15.81], [-4.05, 4.05, 16.99], [-2.02, 6.07, 16.99], [-2.02, 4.05, 18.17], [-4.05, 6.07, 19.68], [-2.02, 4.05, 21.8], [-4.05, 6.07, 23.24], [-4.04, 4.05, 24.55], [-2.02, 6.07, 24.55], [-2.01, 4.05, 25.72], [-4.04, 6.06, 27.46], [-2.02, 8.1, 6.54], [-4.05, 10.12, 8.17], [-4.04, 8.1, 9.41], [-2.02, 10.12, 9.41], [-2.02, 8.1, 10.65], [-4.05, 10.12, 12.18], [-2.02, 8.09, 14.3], [-4.05, 10.12, 15.81], [-4.05, 8.09, 16.99], [-2.02, 10.12, 16.99], [-2.02, 8.09, 18.17], [-4.05, 10.12, 19.68], [-2.02, 8.09, 21.8], [-4.04, 10.11, 23.22], [-4.05, 8.09, 24.55], [-2.02, 10.12, 24.54], [-2.02, 8.1, 25.71], [-4.14, 10.13, 27.32], [-6.07, 4.05, 6.54], [0.0, 2.02, 8.17], [-8.09, 4.05, 9.41], [-6.07, 6.07, 9.41], [-6.07, 4.05, 10.65], [0.0, 2.02, 12.18], [-6.07, 4.05, 14.3], [0.0, 2.02, 15.81], [0.0, 0.0, 16.99], [-6.07, 6.07, 16.99], [-6.07, 4.05, 18.17], [0.0, 2.02, 19.68], [-6.07, 4.05, 21.8], [0.01, 2.03, 23.22], [-4.04, 12.13, 24.51], [-6.07, 6.07, 24.55], [-6.07, 4.04, 25.72], [-0.02, 1.91, 27.32], [2.02, 4.05, 6.54], [0.0, 6.07, 8.17], [0.0, 4.05, 9.41], [2.03, 6.07, 9.41], [-6.07, 8.1, 10.65], [0.0, 6.07, 12.18], [-6.07, 8.09, 14.3], [0.0, 6.07, 15.81], [0.0, 4.05, 16.99], [2.02, 6.07, 16.99], [-6.07, 8.09, 18.17], [0.0, 6.07, 19.68], [-6.07, 8.09, 21.8], [-0.01, 6.07, 23.22], [0.0, 4.05, 24.54], [2.02, 6.06, 24.51], [2.02, 4.04, 25.72], [0.02, 6.18, 27.32], [2.02, 8.1, 6.54], [-4.05, 2.02, 8.17], [0.0, 8.1, 9.41], [-2.02, 2.02, 9.41], [2.02, 8.1, 10.65], [-4.05, 2.02, 12.18], [2.02, 8.09, 14.3], [-4.05, 2.02, 15.81], [0.0, 8.09, 16.99], [-2.02, 2.02, 16.99], [2.02, 8.09, 18.17], [-4.05, 2.02, 19.68], [2.02, 8.09, 21.8], [-4.05, 2.03, 23.22], [-0.0, 8.1, 24.51], [-2.01, 2.03, 24.51], [2.03, 8.09, 25.65], [-3.94, 2.0, 27.32], [2.02, 8.09, 41.45], [-2.02, 10.11, 41.46], [-4.36, 3.69, 40.3], [-3.74, 8.44, 40.3], [-3.69, 11.82, 40.3], [-0.35, 8.4, 40.3], [-2.02, 10.11, 38.94], [2.02, 8.09, 38.94], [-2.27, 7.71, 37.6], [-5.82, 4.42, 37.6], [0.38, 9.86, 37.6], [-4.42, 10.36, 37.61], [2.02, 8.09, 36.25], [-2.02, 10.11, 36.21], [-4.3, 3.67, 34.88], [-3.8, 8.45, 34.87], [-3.68, 11.88, 34.88], [-0.37, 8.34, 34.88], [-2.02, 10.11, 33.54], [2.03, 8.09, 33.53], [-2.26, 7.72, 32.17], [-5.83, 4.41, 32.17], [0.38, 9.84, 32.15], [-4.42, 10.38, 32.14], [2.03, 8.09, 30.75], [-2.02, 10.11, 30.78], [-4.4, 3.76, 29.5], [-3.7, 8.37, 29.49], [-3.66, 11.85, 29.52], [-0.38, 8.37, 29.52], [-4.05, 6.07, 41.45], [0.0, 4.04, 41.46], [1.71, 5.71, 40.3], [-1.71, 2.37, 40.3], [-1.67, 5.75, 40.3], [-6.42, 6.38, 40.3], [0.0, 4.04, 38.94], [-4.05, 6.07, 38.94], [-0.25, 1.64, 37.6], [0.25, 6.44, 37.6], [-5.69, 7.84, 37.6], [-2.4, 4.29, 37.61], [-4.05, 6.06, 36.25], [0.0, 4.04, 36.21], [1.77, 5.7, 34.88], [-1.77, 2.38, 34.87], [-1.65, 5.81, 34.88], [-6.44, 6.31, 34.88], [0.0, 4.04, 33.54], [-4.05, 6.06, 33.5], [-0.27, 1.64, 32.15], [0.27, 6.44, 32.15], [-5.7, 7.85, 32.17], [-2.39, 4.28, 32.17], [-4.04, 6.07, 30.93], [0.0, 4.04, 30.78], [1.74, 5.68, 29.53], [-1.74, 2.4, 29.52], [-1.74, 5.71, 29.5], [-6.35, 6.42, 29.5]], "relaxed_positions_A": [[-2.02, 4.05, 6.54], [-4.05, 6.07, 8.17], [-4.04, 4.05, 9.41], [-2.02, 6.07, 9.41], [-2.02, 4.05, 10.65], [-4.05, 6.07, 12.18], [-2.02, 4.05, 14.3], [-4.05, 6.07, 15.81], [-4.05, 4.05, 16.99], [-2.02, 6.07, 16.99], [-2.02, 4.05, 18.17], [-4.05, 6.07, 19.68], [-2.02, 4.05, 21.8], [-4.05, 6.07, 23.34], [-4.05, 4.04, 24.52], [-2.02, 6.07, 24.52], [-2.02, 4.04, 25.69], [-4.05, 6.07, 27.21], [-2.02, 8.1, 6.54], [-4.05, 10.12, 8.17], [-4.04, 8.1, 9.41], [-2.02, 10.12, 9.41], [-2.02, 8.1, 10.65], [-4.05, 10.12, 12.18], [-2.02, 8.09, 14.3], [-4.05, 10.12, 15.81], [-4.05, 8.09, 16.99], [-2.02, 10.12, 16.99], [-2.02, 8.09, 18.17], [-4.05, 10.12, 19.68], [-2.02, 8.09, 21.8], [-4.04, 10.1, 23.3], [-4.05, 8.1, 24.52], [-2.02, 10.12, 24.52], [-2.02, 8.09, 25.69], [-4.17, 10.18, 27.18], [-6.07, 4.05, 6.54], [0.0, 2.02, 8.17], [-8.09, 4.05, 9.41], [-6.07, 6.07, 9.41], [-6.07, 4.05, 10.65], [0.0, 2.02, 12.18], [-6.07, 4.05, 14.3], [0.0, 2.02, 15.81], [0.0, 0.0, 16.99], [-6.07, 6.07, 16.99], [-6.07, 4.05, 18.17], [0.0, 2.02, 19.68], [-6.07, 4.05, 21.8], [0.01, 2.03, 23.3], [-4.04, 12.13, 24.47], [-6.08, 6.07, 24.52], [-6.07, 4.05, 25.69], [-0.06, 1.9, 27.18], [2.02, 4.05, 6.54], [0.0, 6.07, 8.17], [0.0, 4.05, 9.41], [2.03, 6.07, 9.41], [-6.07, 8.1, 10.65], [0.0, 6.07, 12.18], [-6.07, 8.09, 14.3], [0.0, 6.07, 15.81], [0.0, 4.05, 16.99], [2.02, 6.07, 16.99], [-6.07, 8.09, 18.17], [0.0, 6.07, 19.68], [-6.07, 8.09, 21.8], [-0.01, 6.06, 23.3], [0.0, 4.05, 24.52], [2.02, 6.06, 24.47], [2.02, 4.05, 25.69], [0.06, 6.19, 27.18], [2.02, 8.1, 6.54], [-4.05, 2.02, 8.17], [0.0, 8.1, 9.41], [-2.02, 2.02, 9.41], [2.02, 8.1, 10.65], [-4.05, 2.02, 12.18], [2.02, 8.09, 14.3], [-4.05, 2.02, 15.81], [0.0, 8.09, 16.99], [-2.02, 2.02, 16.99], [2.02, 8.09, 18.17], [-4.05, 2.02, 19.68], [2.02, 8.09, 21.8], [-4.06, 2.03, 23.3], [-0.0, 8.1, 24.47], [-2.02, 2.03, 24.47], [2.02, 8.09, 25.59], [-3.93, 1.96, 27.18], [2.02, 8.09, 41.3], [-2.02, 10.12, 41.31], [-4.36, 3.69, 40.15], [-3.74, 8.44, 40.16], [-3.69, 11.83, 40.15], [-0.35, 8.41, 40.16], [-2.02, 10.12, 38.8], [2.02, 8.09, 38.79], [-2.27, 7.71, 37.46], [-5.82, 4.42, 37.46], [0.38, 9.86, 37.46], [-4.42, 10.37, 37.46], [2.02, 8.09, 36.11], [-2.02, 10.11, 36.07], [-4.3, 3.68, 34.73], [-3.8, 8.46, 34.73], [-3.68, 11.89, 34.73], [-0.37, 8.34, 34.73], [-2.02, 10.11, 33.41], [2.02, 8.09, 33.38], [-2.27, 7.73, 32.02], [-5.82, 4.41, 32.02], [0.37, 9.84, 31.99], [-4.41, 10.39, 31.99], [2.02, 8.09, 30.63], [-2.02, 10.11, 30.62], [-4.37, 3.76, 29.38], [-3.72, 8.37, 29.38], [-3.64, 11.9, 29.4], [-0.4, 8.33, 29.4], [-4.05, 6.07, 41.3], [0.0, 4.05, 41.31], [1.71, 5.72, 40.15], [-1.71, 2.37, 40.16], [-1.67, 5.76, 40.15], [-6.42, 6.38, 40.16], [0.0, 4.05, 38.8], [-4.05, 6.07, 38.79], [-0.25, 1.64, 37.46], [0.25, 6.45, 37.46], [-5.69, 7.84, 37.46], [-2.4, 4.29, 37.46], [-4.05, 6.07, 36.11], [0.0, 4.04, 36.07], [1.77, 5.7, 34.73], [-1.77, 2.39, 34.73], [-1.65, 5.82, 34.73], [-6.44, 6.32, 34.73], [0.0, 4.04, 33.41], [-4.05, 6.07, 33.37], [-0.27, 1.66, 31.99], [0.28, 6.43, 31.99], [-5.7, 7.84, 32.02], [-2.39, 4.29, 32.02], [-4.05, 6.07, 30.8], [0.0, 4.04, 30.62], [1.78, 5.66, 29.4], [-1.78, 2.43, 29.4], [-1.74, 5.74, 29.38], [-6.35, 6.39, 29.38]], "largest_force_eV_per_A": 0.057}, "run_times": ["structure search with the learned potential PET-MAD and D3 (150 atoms): 166 s on 16 vCPUs (AMD EPYC).", "r²SCAN+rVV10 potentials and edges of a bulk crystal in our DFT code (6 atoms): 9 s on 16 vCPUs (AMD EPYC).", "HSE06 band edges of a bulk crystal in our DFT code (6 atoms): 27 s on 16 vCPUs (AMD EPYC).", "r²SCAN+rVV10 relaxation of a slab in our DFT code, 7 runs (60 to 150 atoms): 87 to 545 s each on 16 vCPUs (AMD EPYC, Intel Xeon).", "r²SCAN+rVV10 single point of a slab in our DFT code, 7 runs (60 to 150 atoms): 43 to 652 s each on 16 vCPUs (AMD EPYC, Intel Xeon)."]}